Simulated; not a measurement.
{"formula": "SbB2O4F", "space_group": "P3_2", "property": "orbital make-up of the electronic states", "method": {"name": "r²SCAN, with Löwdin's projections of the states", "program": "our DFT code", "known_error": "In our tests on 61 crystals, our DFT code and VASP agreed within 0.05 eV on a centre and 1 point on a share nine times in ten, but another choice of orbitals often changes a share by 10 to 60% of itself, and typically moves a centre by 0.1 eV, or by 0.3 for an early metal's d and 0.7 for a metal's p."}, "notes": ["Our DFT code projects the states on free atoms' orbitals, made orthogonal by Löwdin's method, and our own script averages over energy, so counts and shares are approximate.", "A shell's centre is the mean energy of the middle 80% of its filled states, over all its element's atoms, and its marks are the means around their 10% and 90% points. Its count includes its share of the bonds, so a formally empty shell has one too.", "What a shell has below the lowest energy that is counted, as in the 2s bands of N, O and F, is left out, so its count can be short.", "Energies are from the valence-band top, and states are counted down to −12 eV, or −17 for Sb 5s. A shell may have gaps between its marks, so its centre is a mean and needn't be a level. Weight in a distant band can pull a mark far out, and the centre too.", "The shares of the highest filled and the lowest empty state are means over any states that are degenerate with them. Those within 0.3 eV can differ, since a flatter band nearby can outweigh that state.", "The rest of the states lies in shells that aren't named, such as most elements' outer s, or in no orbital, as between the atoms.", "These states are calculated without spin–orbit coupling, which would split Sb 5p.", "The remaining notes are on the crystal's structure and ground state.", "The gap in r²SCAN is typically 20 to 30% too narrow, by our tests.", "With spin–orbit coupling a gap in r²SCAN is usually too narrow, so it needn't be nearer the real one than the gap without."], "values": {"filled_shells": {"Sb 5s": {"electrons_per_atom": 1.7, "centre_eV": -5.71, "lower_mark_eV": -9.7, "upper_mark_eV": -0.3}, "Sb 5p": {"electrons_per_atom": 1.4, "centre_eV": -3.86, "lower_mark_eV": -7.0, "upper_mark_eV": -0.6}, "B 2p": {"electrons_per_atom": 1.0, "centre_eV": -6.11, "lower_mark_eV": -8.4, "upper_mark_eV": -3.2}, "O 2p": {"electrons_per_atom": 4.9, "centre_eV": -3.87, "lower_mark_eV": -8.3, "upper_mark_eV": -1.0}, "F 2p": {"electrons_per_atom": 5.5, "centre_eV": -4.04, "lower_mark_eV": -6.7, "upper_mark_eV": -2.0}}, "shares_within_0.3_eV_of_the_valence_band_top_percent": {"O 2p": 63, "Sb 5s": 22, "Sb 5p": 10, "F 2p": 2, "B 2p": 1, "the rest": 2}, "shares_within_0.3_eV_of_the_conduction_band_bottom_percent": {"Sb 5p": 69, "O 2p": 12, "Sb 5s": 3, "B 2p": 3, "F 2p": 1, "the rest": 13}, "shares_of_the_highest_filled_state_percent": {"O 2p": 63, "Sb 5s": 22, "Sb 5p": 10, "F 2p": 4, "B 2p": 1, "the rest": 2}, "shares_of_the_lowest_empty_state_percent": {"Sb 5p": 69, "O 2p": 11, "B 2p": 3, "Sb 5s": 3, "the rest": 15}}, "structure": {"cell": {"a": 6.771, "c": 6.382}, "sites": [["Sb", "3a", 0.0338, 0.2754, 0], ["B", "3a", 0.0331, 0.3039, 0.4401], ["B", "3a", 0.5434, 0.3077, 0.993], ["O", "3a", 0.0711, 0.9003, 0.6349], ["O", "3a", 0.3132, 0.1435, 0.9247], ["O", "3a", 0.4546, 0.0521, 0.6129], ["O", "3a", 0.5547, 0.2884, 0.2202], ["F", "3a", 0.2252, 0.4737, 0.5441]], "relaxed_in": "r²SCAN", "starting_structure": "a guess, made by putting other elements into another crystal's structure, and relaxing or resizing it with learned potentials"}, "ground_state": {"method": "r²SCAN", "program": "our DFT code", "energy_above_hull_meV_per_atom": 8, "magnetic_order": "none"}, "run_times": {"this_property": ["Our DFT code, r²SCAN single point with density of states (24 atoms, 100 k-points, 900-point k-mesh for the density of states): 55 s on 16 vCPUs (AMD EPYC)."]}}